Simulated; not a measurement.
{"material": "I-42d CdGeAs₂(101) on Pnnm FeAs₂(010)", "family": "junctions of semiconductors and insulators", "design": {"substrate": "FeAs2", "film": "CdGeAs2", "fit": 1}, "method": "One abrupt interface between two stoichiometric slabs in vacuum, at 0 K, with the film strained to the substrate. Indices are on the axes of each space group's standard setting. Each crystal was relaxed beforehand in r²SCAN+rVV10 in VASP. The learned potential PET-MAD ranked its faces and endings, and with D3 chose the arrangement, and but for magnetic metals and some other magnets set the film's thinning and inner displacements and each slab's far face, which DFT holds as they are. r²SCAN+rVV10 in our DFT code (PAW, 480 eV, dipole correction) relaxed up to 6 Å on each side of the interface, and the same atoms of each slab alone, for up to three pairs of endings. The values are those of the pair with the highest work of separation less the cost of its two cuts, which is the potential's less what the bare slabs gain in DFT. Band edges are those of the unstrained bulk crystals in HSE06, plus any spin–orbit shift from r²SCAN in VASP, lined up by the atoms' potentials in each slab's middle, and followed to the interface along any field there.", "check_against_measurements": {"summary": "The valence offsets were compared with published measurements on 103 pairs, whatever face was measured, and the conduction offsets on 40, many of them derived from measured gaps. They were 0.91 and 0.93 eV off (root mean square). Half of the valence offsets were within 0.38 eV, but 19 missed by over 1 eV, and the worst by 3.9 eV. Sorted afterwards, those with a face that is said to be made neutral by a partly filled plane, or with a warning of a field, did no better than predicting no change, and those with a gap of over 6 eV were about 1.2 eV off. The work and the dipole are unchecked. About a fifth of the library was added after this comparison: most of its magnets, ordered alloys and semimetals, every crystal of over 24 atoms, and those with Pr, Nd or a noble gas.", "properties": {"valence offset": {"bar": "missed, with a mean error in a change of 0.92 eV, against a bar of 0.35 and 1.76 for predicting no change", "least_change_taken_as_resolved": "0.95 eV"}, "conduction offset": {"bar": "missed, with a mean error in a change of 0.70 eV, against a bar of 0.35 and 1.42 for predicting no change", "least_change_taken_as_resolved": "0.95 eV"}}}, "known_limit": "Our DFT code often warns that a k-mesh, which is shifted off Γ, lacks the crystal's symmetry. For 107 bulk crystals with that warning, the HSE06 gaps were within 0.1 eV of VASP's. Its effect on the slabs is untested.", "warnings": ["FeAs₂ is taken to have no magnetic order, and so has no spin here, whether or not r²SCAN would give it a moment.", "Nothing tests how far the two crystals would react in time, or whether this interface could be grown. Other faces, endings or oxygen contents can give very different values."], "caution": "Some of these results are doubtful; see the notes after them.", "substrate": {"formula": "FeAs2", "space_group": "Pnnm", "lattice_lengths_A": [5.241, 5.952, 2.864], "face": "(010)", "cells_in_the_ending": 1, "outer_planes_before_relaxing": "As, Fe at 0.8 Å, As at 1.6 Å, As at 3.0 Å", "on_the_relaxed_bare_face": "each element's outermost atom lies at a depth of 0.0 Å for As and 1.0 Å for Fe", "hse06_gap_eV": 1.32, "r2scan_rvv10_gap_without_spin_orbit_coupling_eV": 0.52, "spin_orbit_coupling_included": true, "bare_ionisation_energy_eV": 5.92, "bare_electron_affinity_eV": 4.59}, "film": {"formula": "CdGeAs2", "space_group": "I-42d", "lattice_lengths_A": [5.96, 5.96, 11.266], "face": "(101)", "cells_in_the_ending": 2, "outer_planes_before_relaxing": "Cd, As at 0.7 Å, Cd at 1.3 Å, As₂ at 2.1 Å", "on_the_relaxed_bare_face": "each element's outermost atom lies at a depth of 0.0 Å for As, 0.5 Å for Cd and 2.1 Å for Ge", "note": "The lattice lengths are the unstrained crystal's, and the bare levels the strained film's.", "hse06_gap_eV": 0.45, "r2scan_rvv10_gap_without_spin_orbit_coupling_eV": 0.15, "spin_orbit_coupling_included": true, "bare_ionisation_energy_eV": 4.89, "bare_electron_affinity_eV": 4.43}, "fit": "2 cells of CdGeAs₂(101) on 5 of FeAs₂(010), with [010] along [101], in 75.0 Å² and 200 atoms; the film is strained by +3.0% and −4.1% in the plane and +0.6% along its normal", "values": {"valence_offset_eV": 0.64, "conduction_offset_eV": -0.23, "work_of_separation_J_per_m2": 0.71, "shortest_distance_across_A": 2.59, "interface_dipole_eV": -0.39, "alignment": "straddling (type I), with the lower conduction edge in CdGeAs₂ and the higher valence edge in CdGeAs₂"}, "standard_errors": {}, "definitions": {"valence_offset_eV": "The film's valence edge less the substrate's.", "conduction_offset_eV": "The film's conduction edge less the substrate's.", "work_of_separation_J_per_m2": "The energy to part the interface into two relaxed slabs, with the film still strained.", "shortest_distance_across_A": "The shortest distance between an atom of the substrate and one of the film.", "interface_dipole_eV": "How far joining raises the film's levels against the substrate's, from where a common vacuum level puts them."}, "search": ["the learned potential PET-MAD, with D3's dispersion, relaxed 32 placings, and has a work of separation of 0.79 J/m² for this one", "FeAs₂ ends, before relaxing and in one cell of its face, in As, Fe at 0.8 Å, As at 1.6 Å, As at 3.0 Å", "CdGeAs₂(101) is made neutral by a partly filled outer plane, and ends, before relaxing and in 2 cells of its face, in Cd, As at 0.7 Å, Cd at 1.3 Å, As₂ at 2.1 Å"], "other_endings": [], "bonding": "shortest distance across 2.59 Å (As–Fe, the film's atom first); contacts within 1.17 times their covalent radii and 0.7 Å of both atoms' shortest: As–Fe 2.7 per nm² at 2.59–2.62 Å, As–As 1.3 per nm² at 2.67 Å, Cd–As 4.0 per nm² at 2.72–3.02 Å, Cd–Fe 2.7 per nm² at 2.74–3.09 Å", "structure": {"cell_A": [[2.864, 5.241, 0.0], [-11.454, 5.241, 0.0], [0.0, 0.0, 64.0]], "symbols": "As Fe As As Fe As As Fe As As Fe As As Fe As As Fe As As Fe As As Fe As As Fe As As Fe As As Fe As As Fe As As Fe As As Fe As As Fe As As Fe As As Fe As As Fe As As Fe As As Fe As As Fe As As Fe As As Fe As As Fe As As Fe As As Fe As As Fe As As Fe As As Fe As As Fe As As Fe As As Fe As As Fe As As Fe As As Fe As As Fe As As Fe As As Fe As As Fe As As Fe As Cd As Cd As As Ge Ge As As Ge Ge As As Cd Cd As As Cd Cd As As Ge Ge As As Ge Ge As As Cd Cd As As Cd Cd As As Ge Ge As As Ge Ge As As Cd Cd As As Cd Cd As As Ge Ge As As Ge Ge As As Cd Cd As As Cd Cd As As Ge Ge As As Ge Ge As As Cd As Cd", "substrate_atoms": 120, "positions_from_the_learned_potential_A": [[-8.59, 9.53, 6.8], [-7.16, 7.93, 7.75], [-8.59, 6.2, 8.44], [-7.16, 8.8, 9.83], [-8.59, 5.25, 10.62], [-7.16, 6.91, 11.43], [-8.59, 9.55, 12.75], [-7.16, 7.86, 13.57], [-8.59, 6.18, 14.39], [-7.16, 8.8, 15.73], [-8.59, 5.24, 16.55], [-7.16, 6.93, 17.36], [-8.59, 9.55, 18.7], [-7.16, 7.86, 19.52], [-8.59, 6.18, 20.34], [-7.16, 8.8, 21.68], [-8.59, 5.24, 22.5], [-7.16, 6.93, 23.32], [-8.59, 9.54, 24.65], [-7.17, 7.86, 25.47], [-8.6, 6.16, 26.25], [-7.19, 8.81, 27.64], [-8.6, 5.25, 28.32], [-7.15, 6.86, 29.23], [-8.59, 4.29, 6.8], [-4.3, 7.93, 7.75], [-5.72, 6.2, 8.44], [-7.16, 3.56, 9.83], [-5.72, 5.25, 10.62], [-4.29, 6.91, 11.43], [-8.59, 4.31, 12.75], [-4.3, 7.86, 13.57], [-5.73, 6.18, 14.39], [-7.16, 3.56, 15.73], [-5.73, 5.24, 16.55], [-4.3, 6.93, 17.36], [-8.59, 4.31, 18.7], [-4.3, 7.86, 19.52], [-5.73, 6.18, 20.34], [-7.16, 3.56, 21.68], [-5.73, 5.24, 22.5], [-4.3, 6.93, 23.32], [-8.6, 4.28, 24.64], [-4.3, 7.86, 25.46], [-5.73, 6.18, 26.25], [-7.15, 3.55, 27.64], [-5.72, 5.29, 28.32], [-4.29, 6.89, 29.3], [-5.72, 4.29, 6.8], [-4.3, 2.69, 7.75], [-2.86, 6.2, 8.44], [-4.29, 3.56, 9.83], [-2.86, 5.25, 10.62], [-1.43, 6.91, 11.43], [-5.73, 4.31, 12.75], [-4.3, 2.62, 13.57], [-2.86, 6.18, 14.39], [-4.3, 3.56, 15.73], [-2.86, 5.24, 16.55], [-1.43, 6.93, 17.36], [-5.73, 4.31, 18.7], [-4.3, 2.62, 19.52], [-2.86, 6.18, 20.34], [-4.3, 3.56, 21.68], [-2.86, 5.24, 22.5], [-1.43, 6.93, 23.32], [-5.73, 4.29, 24.64], [-4.29, 2.62, 25.46], [-2.87, 6.19, 26.24], [-4.31, 3.57, 27.63], [-2.87, 5.3, 28.32], [-1.5, 6.95, 29.34], [0.0, 4.29, 6.8], [1.43, 2.69, 7.75], [0.0, 0.96, 8.44], [1.43, 3.56, 9.83], [-11.45, 5.25, 10.62], [-10.02, 6.91, 11.43], [-0.0, 4.31, 12.75], [1.43, 2.62, 13.57], [-0.0, 0.94, 14.39], [1.43, 3.56, 15.73], [0.0, 0.0, 16.55], [-10.02, 6.93, 17.36], [-0.0, 4.31, 18.7], [1.43, 2.62, 19.52], [-0.0, 0.94, 20.34], [1.43, 3.56, 21.68], [0.0, 0.0, 22.5], [-10.02, 6.93, 23.32], [0.01, 4.3, 24.64], [1.43, 2.62, 25.46], [-0.01, 0.93, 26.26], [1.44, 3.55, 27.62], [-0.08, 0.07, 28.43], [-10.0, 6.87, 29.22], [-2.86, 4.29, 6.8], [-1.43, 2.69, 7.75], [0.0, 6.2, 8.44], [-1.43, 3.56, 9.83], [0.0, 5.25, 10.62], [-1.43, 1.67, 11.43], [-2.86, 4.31, 12.75], [-1.43, 2.62, 13.57], [0.0, 6.18, 14.39], [-1.43, 3.56, 15.73], [-0.0, 5.24, 16.55], [-1.43, 1.69, 17.36], [-2.86, 4.31, 18.7], [-1.43, 2.62, 19.52], [0.0, 6.18, 20.34], [-1.43, 3.56, 21.68], [-0.0, 5.24, 22.5], [-1.43, 1.69, 23.32], [-2.88, 4.3, 24.62], [-1.43, 2.64, 25.43], [0.01, 6.19, 26.26], [-1.43, 3.7, 27.47], [0.04, 5.31, 28.43], [-1.44, 1.84, 29.09], [-4.34, 2.49, 56.75], [-4.78, 4.9, 57.2], [-7.05, 4.25, 55.97], [-8.6, 6.34, 55.66], [-1.22, 5.56, 55.49], [-10.63, 5.7, 54.55], [-3.67, 5.37, 55.08], [-4.8, 7.44, 54.4], [-0.69, 2.26, 54.73], [-7.14, 7.06, 53.79], [-2.9, 1.68, 53.76], [-8.27, 9.1, 53.16], [-3.89, 3.83, 53.2], [0.61, 3.26, 52.56], [-6.37, 3.34, 52.42], [-7.36, 5.67, 51.77], [-0.2, 5.61, 51.73], [-9.86, 4.95, 51.16], [-2.7, 4.95, 51.16], [0.44, 1.88, 50.27], [-3.86, 7.12, 50.27], [-1.92, 1.32, 49.8], [-6.21, 6.56, 49.8], [-7.38, 8.56, 49.12], [-3.08, 3.32, 49.12], [-9.71, 8.14, 48.47], [-5.42, 2.9, 48.47], [0.75, 5.02, 47.94], [-6.41, 5.02, 47.94], [-1.74, 4.46, 47.17], [-8.9, 4.46, 47.17], [-9.86, 6.78, 46.46], [-2.7, 6.78, 46.46], [-0.91, 0.86, 45.86], [-5.21, 6.1, 45.86], [-2.07, 3.02, 44.97], [-6.36, 8.26, 44.97], [-4.42, 2.47, 44.5], [-8.72, 7.71, 44.5], [1.57, 4.47, 43.83], [-5.59, 4.47, 43.83], [-0.76, 4.05, 43.17], [-7.92, 4.05, 43.17], [-1.76, 6.17, 42.64], [-8.92, 6.17, 42.64], [-4.24, 5.61, 41.87], [0.05, 0.37, 41.87], [-0.91, 2.69, 41.16], [-5.2, 7.93, 41.16], [-3.41, 2.0, 40.57], [-7.71, 7.25, 40.57], [-4.57, 4.17, 39.68], [-8.87, 9.41, 39.68], [-6.93, 3.62, 39.2], [0.23, 3.62, 39.2], [-0.93, 5.61, 38.53], [-8.09, 5.61, 38.53], [-3.27, 5.19, 37.87], [-10.43, 5.19, 37.87], [-4.26, 7.32, 37.34], [0.03, 2.08, 37.34], [-6.75, 6.76, 36.57], [-2.45, 1.52, 36.57], [-3.44, 3.84, 35.89], [-7.71, 9.07, 35.87], [-5.9, 3.07, 35.19], [1.22, 3.23, 35.31], [-7.13, 5.27, 34.41], [0.04, 5.34, 34.37], [-9.53, 4.79, 33.87], [-2.34, 4.8, 33.94], [-3.37, 6.8, 32.99], [0.69, 1.55, 33.33], [-5.73, 6.64, 33.06], [-1.63, 1.17, 32.5], [-6.59, 8.55, 31.89], [-2.9, 3.24, 32.16], [-9.1, 7.77, 31.61], [1.47, 4.82, 30.51], [-1.2, 4.23, 30.55]], "relaxed_positions_A": [[-8.59, 9.53, 6.8], [-7.16, 7.93, 7.75], [-8.59, 6.2, 8.44], [-7.16, 8.8, 9.83], [-8.59, 5.25, 10.62], [-7.16, 6.91, 11.43], [-8.59, 9.55, 12.75], [-7.16, 7.86, 13.57], [-8.59, 6.18, 14.39], [-7.16, 8.8, 15.73], [-8.59, 5.24, 16.55], [-7.16, 6.93, 17.36], [-8.59, 9.55, 18.7], [-7.16, 7.86, 19.52], [-8.59, 6.18, 20.34], [-7.16, 8.8, 21.68], [-8.59, 5.24, 22.5], [-7.16, 6.93, 23.32], [-8.59, 9.54, 24.66], [-7.17, 7.85, 25.49], [-8.6, 6.16, 26.27], [-7.19, 8.77, 27.71], [-8.59, 5.23, 28.33], [-7.14, 6.81, 29.31], [-8.59, 4.29, 6.8], [-4.3, 7.93, 7.75], [-5.72, 6.2, 8.44], [-7.16, 3.56, 9.83], [-5.72, 5.25, 10.62], [-4.29, 6.91, 11.43], [-8.59, 4.31, 12.75], [-4.3, 7.86, 13.57], [-5.73, 6.18, 14.39], [-7.16, 3.56, 15.73], [-5.73, 5.24, 16.55], [-4.3, 6.93, 17.36], [-8.59, 4.31, 18.7], [-4.3, 7.86, 19.52], [-5.73, 6.18, 20.34], [-7.16, 3.56, 21.68], [-5.73, 5.24, 22.5], [-4.3, 6.93, 23.32], [-8.6, 4.28, 24.66], [-4.29, 7.86, 25.48], [-5.73, 6.18, 26.27], [-7.14, 3.52, 27.67], [-5.71, 5.28, 28.32], [-4.27, 6.87, 29.36], [-5.72, 4.29, 6.8], [-4.3, 2.69, 7.75], [-2.86, 6.2, 8.44], [-4.29, 3.56, 9.83], [-2.86, 5.25, 10.62], [-1.43, 6.91, 11.43], [-5.73, 4.31, 12.75], [-4.3, 2.62, 13.57], [-2.86, 6.18, 14.39], [-4.3, 3.56, 15.73], [-2.86, 5.24, 16.55], [-1.43, 6.93, 17.36], [-5.73, 4.31, 18.7], [-4.3, 2.62, 19.52], [-2.86, 6.18, 20.34], [-4.3, 3.56, 21.68], [-2.86, 5.24, 22.5], [-1.43, 6.93, 23.32], [-5.73, 4.29, 24.66], [-4.28, 2.62, 25.48], [-2.86, 6.19, 26.26], [-4.29, 3.55, 27.66], [-2.85, 5.29, 28.32], [-1.47, 6.94, 29.39], [0.0, 4.29, 6.8], [1.43, 2.69, 7.75], [0.0, 0.96, 8.44], [1.43, 3.56, 9.83], [-11.45, 5.25, 10.62], [-10.02, 6.91, 11.43], [0.0, 4.31, 12.75], [1.43, 2.62, 13.57], [0.0, 0.94, 14.39], [1.43, 3.56, 15.73], [0.0, 0.0, 16.55], [-10.02, 6.93, 17.36], [0.0, 4.31, 18.7], [1.43, 2.62, 19.52], [0.0, 0.94, 20.34], [1.43, 3.56, 21.68], [0.0, 0.0, 22.5], [-10.02, 6.93, 23.32], [0.02, 4.31, 24.66], [1.43, 2.61, 25.48], [-0.0, 0.93, 26.29], [1.43, 3.54, 27.67], [-0.06, 0.06, 28.42], [-9.98, 6.85, 29.27], [-2.86, 4.29, 6.8], [-1.43, 2.69, 7.75], [0.0, 6.2, 8.44], [-1.43, 3.56, 9.83], [0.0, 5.25, 10.62], [-1.43, 1.67, 11.43], [-2.86, 4.31, 12.75], [-1.43, 2.62, 13.57], [0.0, 6.18, 14.39], [-1.43, 3.56, 15.73], [0.0, 5.24, 16.55], [-1.43, 1.69, 17.36], [-2.86, 4.31, 18.7], [-1.43, 2.62, 19.52], [0.0, 6.18, 20.34], [-1.43, 3.56, 21.68], [0.0, 5.24, 22.5], [-1.43, 1.69, 23.32], [-2.87, 4.3, 24.64], [-1.42, 2.64, 25.44], [0.02, 6.2, 26.3], [-1.41, 3.65, 27.53], [0.04, 5.33, 28.46], [-1.4, 1.83, 29.17], [-4.34, 2.48, 56.82], [-4.79, 4.89, 57.27], [-7.05, 4.24, 56.04], [-8.6, 6.33, 55.73], [-1.22, 5.55, 55.56], [-10.64, 5.69, 54.62], [-3.68, 5.37, 55.15], [-4.8, 7.43, 54.47], [-0.7, 2.25, 54.8], [-7.15, 7.05, 53.86], [-2.9, 1.67, 53.83], [-8.28, 9.09, 53.23], [-3.9, 3.82, 53.27], [0.6, 3.25, 52.63], [-6.37, 3.33, 52.49], [-7.36, 5.66, 51.84], [-0.2, 5.6, 51.8], [-9.86, 4.94, 51.23], [-2.71, 4.94, 51.23], [0.43, 1.87, 50.34], [-3.87, 7.11, 50.34], [-1.92, 1.32, 49.87], [-6.22, 6.56, 49.87], [-7.38, 8.55, 49.19], [-3.09, 3.31, 49.19], [-9.72, 8.13, 48.54], [-5.42, 2.89, 48.54], [0.74, 5.02, 48.01], [-6.42, 5.02, 48.01], [-1.74, 4.46, 47.24], [-8.9, 4.46, 47.24], [-9.86, 6.77, 46.53], [-2.71, 6.77, 46.53], [-0.92, 0.85, 45.93], [-5.21, 6.09, 45.93], [-2.07, 3.01, 45.04], [-6.37, 8.25, 45.04], [-4.43, 2.46, 44.57], [-8.72, 7.7, 44.57], [1.56, 4.46, 43.9], [-5.59, 4.46, 43.9], [-0.77, 4.04, 43.24], [-7.93, 4.04, 43.24], [-1.77, 6.16, 42.71], [-8.92, 6.16, 42.71], [-4.25, 5.6, 41.94], [0.05, 0.36, 41.94], [-0.91, 2.68, 41.23], [-5.21, 7.92, 41.23], [-3.42, 2.0, 40.64], [-7.72, 7.24, 40.64], [-4.58, 4.16, 39.75], [-8.87, 9.4, 39.75], [-6.93, 3.61, 39.27], [0.23, 3.61, 39.27], [-0.94, 5.6, 38.6], [-8.1, 5.6, 38.6], [-3.27, 5.18, 37.94], [-10.43, 5.18, 37.94], [-4.27, 7.31, 37.41], [0.03, 2.07, 37.41], [-6.75, 6.75, 36.64], [-2.46, 1.51, 36.64], [-3.45, 3.83, 35.95], [-7.72, 9.05, 35.94], [-5.91, 3.06, 35.26], [1.21, 3.24, 35.39], [-7.16, 5.26, 34.46], [0.0, 5.34, 34.43], [-9.56, 4.77, 33.94], [-2.36, 4.8, 34.0], [-3.39, 6.8, 33.05], [0.63, 1.52, 33.45], [-5.76, 6.66, 33.15], [-1.66, 1.14, 32.55], [-6.67, 8.53, 31.96], [-2.95, 3.24, 32.21], [-9.19, 7.74, 31.72], [1.47, 4.81, 30.59], [-1.14, 4.21, 30.66]], "largest_force_eV_per_A": 0.053}, "notes_on_the_results": {"warnings": ["CdGeAs₂'s bare levels, and so the dipole, are those of its partly filled plane, and may be far from a real surface's. So may the line-up, where the crystals hardly bond."]}, "run_times": ["structure search with the learned potential PET-MAD and D3 (200 atoms): 478 s on 16 vCPUs (AMD EPYC).", "r²SCAN+rVV10 potentials and edges of a bulk crystal in our DFT code, 2 runs (6 to 8 atoms): 8 to 11 s each on 16 vCPUs (AMD EPYC).", "HSE06 band edges of a bulk crystal in our DFT code, 2 runs (6 to 8 atoms): 8 to 21 s each on 16 vCPUs (AMD EPYC).", "r²SCAN+rVV10 relaxation of a slab in our DFT code, 3 runs (80 to 200 atoms): 176 to 2,748 s each on 16 vCPUs (Intel Xeon).", "r²SCAN+rVV10 single point of a slab in our DFT code, 3 runs (80 to 200 atoms): 98 to 560 s each on 16 vCPUs (Intel Xeon)."]}